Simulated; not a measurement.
{"material": "Pca2₁ ZrO₂(100) on Pna2₁ MgSiN₂(010)", "family": "junctions of semiconductors and insulators", "design": {"substrate": "MgSiN2", "film": "ZrO2 Pca2_1", "fit": 1}, "method": "One abrupt interface between two stoichiometric slabs in vacuum, at 0 K, with the film strained to the substrate. Indices are on the axes of each space group's standard setting. Each crystal was relaxed beforehand in r²SCAN+rVV10 in VASP. The learned potential PET-MAD ranked its faces and endings, and with D3 chose the arrangement, and but for magnetic metals and some other magnets set the film's thinning and inner displacements and each slab's far face, which DFT holds as they are. r²SCAN+rVV10 in our DFT code (PAW, 480 eV, dipole correction) relaxed up to 6 Å on each side of the interface, and the same atoms of each slab alone, for up to three pairs of endings. The values are those of the pair with the highest work of separation less the cost of its two cuts, which is the potential's less what the bare slabs gain in DFT. Band edges are those of the unstrained bulk crystals in HSE06, plus any spin–orbit shift from r²SCAN in VASP, lined up by the atoms' potentials in each slab's middle, and followed to the interface along any field there.", "check_against_measurements": {"summary": "The valence offsets were compared with published measurements on 103 pairs, whatever face was measured, and the conduction offsets on 40, many of them derived from measured gaps. They were 0.91 and 0.93 eV off (root mean square). Half of the valence offsets were within 0.38 eV, but 19 missed by over 1 eV, and the worst by 3.9 eV. Sorted afterwards, those with a face that is said to be made neutral by a partly filled plane, or with a warning of a field, did no better than predicting no change, and those with a gap of over 6 eV were about 1.2 eV off. The work and the dipole are unchecked. About a fifth of the library was added after this comparison: most of its magnets, ordered alloys and semimetals, every crystal of over 24 atoms, and those with Pr, Nd or a noble gas.", "properties": {"valence offset": {"bar": "missed, with a mean error in a change of 0.92 eV, against a bar of 0.35 and 1.76 for predicting no change", "least_change_taken_as_resolved": "0.95 eV"}, "conduction offset": {"bar": "missed, with a mean error in a change of 0.70 eV, against a bar of 0.35 and 1.42 for predicting no change", "least_change_taken_as_resolved": "0.95 eV"}}}, "warnings": ["Nothing tests how far the two crystals would react in time, or whether this interface could be grown. Other faces, endings or oxygen contents can give very different values."], "caution": "Some of these results are doubtful; see the notes after them.", "substrate": {"formula": "MgSiN2", "space_group": "Pna2_1", "lattice_lengths_A": [5.261, 6.445, 4.974], "face": "(010)", "cells_in_the_ending": 1, "outer_planes_before_relaxing": "MgSiN, N at 0.4 Å, MgSiN at 1.7 Å, N at 2.0 Å", "on_the_relaxed_bare_face": "each element's outermost atom lies at a depth of 0.0 Å for N, 0.2 Å for Mg and 0.5 Å for Si", "hse06_gap_eV": 5.59, "r2scan_rvv10_gap_without_spin_orbit_coupling_eV": 4.77, "spin_orbit_coupling_included": false, "bare_ionisation_energy_eV": 6.52, "bare_electron_affinity_eV": 0.94}, "film": {"formula": "ZrO2", "space_group": "Pca2_1", "lattice_lengths_A": [5.272, 5.064, 5.085], "face": "(100)", "cells_in_the_ending": 1, "outer_planes_before_relaxing": "O, O at 0.5 Å, Zr at 1.1 Å, Zr at 1.4 Å (the cut goes through a plane of O₂, and leaves it partly filled, with O)", "on_the_relaxed_bare_face": "each element's outermost atom lies at a depth of 0.0 Å for O and 0.9 Å for Zr", "note": "The lattice lengths are the unstrained crystal's, and the bare levels the strained film's.", "hse06_gap_eV": 5.5, "r2scan_rvv10_gap_without_spin_orbit_coupling_eV": 4.39, "spin_orbit_coupling_included": true, "bare_ionisation_energy_eV": 8.55, "bare_electron_affinity_eV": 3.05}, "fit": "1 cell of ZrO₂(100) on 1 of MgSiN₂(010), with [010] along [001], in 26.2 Å² and 90 atoms; the film is strained by +3.5% and −1.8% in the plane and −0.1% along its normal", "values": {"valence_offset_eV": -0.96, "conduction_offset_eV": -1.05, "work_of_separation_J_per_m2": 3.38, "shortest_distance_across_A": 1.66, "interface_dipole_eV": 1.07, "alignment": "staggered (type II), with the lower conduction edge in ZrO₂ and the higher valence edge in MgSiN₂"}, "standard_errors": {}, "definitions": {"valence_offset_eV": "The film's valence edge less the substrate's.", "conduction_offset_eV": "The film's conduction edge less the substrate's.", "work_of_separation_J_per_m2": "The energy to part the interface into two relaxed slabs, with the film still strained.", "shortest_distance_across_A": "The shortest distance between an atom of the substrate and one of the film.", "interface_dipole_eV": "How far joining raises the film's levels against the substrate's, from where a common vacuum level puts them."}, "search": ["the learned potential PET-MAD, with D3's dispersion, relaxed 64 placings of 2 pairs of endings, and has a work of separation of 3.37 J/m² for this one", "MgSiN₂ ends, before relaxing and in one cell of its face, in MgSiN, N at 0.4 Å, MgSiN at 1.7 Å, N at 2.0 Å", "ZrO₂ ends, before relaxing and in one cell of its face, in O, O at 0.5 Å, Zr at 1.1 Å, Zr at 1.4 Å (the cut goes through a plane of O₂, and leaves it partly filled, with O)"], "other_endings": ["in the same DFT with MgSiN₂ ending in another arrangement of the same planes, which ranks 0.37 J/m² behind: valence offset −0.85 eV, conduction offset −0.94 eV, dipole +1.20 eV and work of separation 3.19 J/m², with a bare ionisation energy of 6.50 eV for MgSiN₂ and O–Si nearest across (its joined cell's furthest atom, of O, moved 0.42 Å)"], "bonding": "shortest distance across 1.66 Å (O–Si, the film's atom first); contacts within 1.17 times their covalent radii and 0.7 Å of both atoms' shortest: O–Si 3.8 per nm² at 1.66 Å, O–Mg 3.8 per nm² at 1.90 Å, Zr–N 7.6 per nm² at 2.12–2.39 Å", "structure": {"cell_A": [[4.974, 0.0, 0.0], [0.0, 5.261, 0.0], [0.0, 0.0, 50.4]], "symbols": "N Si Mg N N Mg Si N N Si Mg N N Mg Si N N Si Mg N N Mg Si N N Si Mg N N Mg Si N N Si Mg N N Mg Si N N Si Mg N N Mg Si N O O Zr Zr O O O O Zr Zr O O O O Zr Zr O O O O Zr Zr O O O O Zr Zr O O O O Zr Zr O O O O Zr Zr O O", "substrate_atoms": 48, "positions_from_the_learned_potential_A": [[2.89, 2.1, 6.82], [2.35, 0.65, 7.32], [4.92, 2.17, 6.98], [0.72, 0.27, 7.22], [3.2, 4.99, 8.45], [2.48, 3.12, 8.56], [4.93, 4.89, 8.62], [0.38, 3.2, 8.8], [0.38, 0.57, 10.04], [4.91, 2.27, 10.22], [2.49, 0.45, 10.28], [3.18, 2.39, 10.41], [0.7, 2.89, 11.64], [4.97, 4.82, 11.82], [2.42, 3.0, 11.84], [2.87, 4.69, 12.03], [2.87, 2.06, 13.25], [2.42, 0.37, 13.44], [4.97, 2.19, 13.46], [0.69, 0.26, 13.64], [3.18, 5.0, 14.87], [2.48, 3.07, 15.04], [4.91, 4.89, 15.06], [0.38, 3.2, 15.25], [0.38, 0.57, 16.47], [4.91, 2.26, 16.67], [2.48, 0.44, 16.68], [3.18, 2.37, 16.86], [0.69, 2.89, 18.09], [4.97, 4.82, 18.27], [2.42, 3.0, 18.28], [2.87, 4.69, 18.48], [2.87, 2.06, 19.7], [2.42, 0.37, 19.89], [4.97, 2.19, 19.92], [0.7, 0.26, 20.07], [3.19, 5.0, 21.31], [2.48, 3.08, 21.47], [4.91, 4.9, 21.5], [0.39, 3.22, 21.71], [0.39, 0.6, 22.89], [4.9, 2.27, 23.12], [2.48, 0.42, 23.16], [3.17, 2.35, 23.24], [0.68, 2.9, 24.57], [4.94, 4.84, 24.61], [2.43, 3.0, 24.65], [2.9, 4.62, 24.91], [3.53, 1.54, 43.58], [1.07, 4.03, 43.39], [2.36, 0.22, 42.65], [4.77, 2.78, 42.47], [0.87, 1.18, 41.79], [3.46, 4.15, 41.55], [3.45, 1.5, 40.98], [0.85, 3.72, 40.66], [4.73, 0.17, 40.06], [2.37, 2.77, 39.74], [1.37, 0.98, 39.16], [3.72, 4.12, 38.75], [3.72, 1.48, 38.41], [1.4, 3.54, 37.96], [2.39, 0.17, 37.43], [4.69, 2.81, 37.09], [0.71, 0.91, 36.55], [3.34, 4.12, 36.04], [3.35, 1.49, 35.84], [0.71, 3.54, 35.33], [4.69, 0.18, 34.79], [2.39, 2.81, 34.45], [1.4, 0.91, 33.92], [3.74, 4.12, 33.4], [3.74, 1.49, 33.21], [1.4, 3.54, 32.69], [2.39, 0.17, 32.16], [4.69, 2.81, 31.82], [0.71, 0.91, 31.28], [3.36, 4.12, 30.76], [3.32, 1.48, 30.6], [0.75, 3.6, 30.08], [4.69, 0.14, 29.55], [2.41, 2.82, 29.18], [1.19, 1.22, 28.49], [3.74, 4.03, 28.1], [3.66, 1.33, 28.12], [1.37, 3.67, 27.46], [2.42, 0.1, 26.85], [4.94, 2.35, 26.83], [0.54, 0.57, 26.13], [3.0, 2.06, 25.89]], "relaxed_positions_A": [[2.89, 2.1, 6.82], [2.35, 0.65, 7.32], [4.92, 2.17, 6.98], [0.72, 0.27, 7.22], [3.2, 4.99, 8.45], [2.48, 3.12, 8.56], [4.93, 4.89, 8.62], [0.38, 3.2, 8.8], [0.38, 0.57, 10.04], [4.91, 2.27, 10.22], [2.49, 0.45, 10.28], [3.18, 2.39, 10.41], [0.7, 2.89, 11.64], [4.97, 4.82, 11.82], [2.42, 3.0, 11.84], [2.87, 4.69, 12.03], [2.87, 2.06, 13.25], [2.42, 0.37, 13.44], [4.97, 2.19, 13.46], [0.69, 0.26, 13.64], [3.18, 5.0, 14.87], [2.48, 3.07, 15.04], [4.91, 4.89, 15.06], [0.38, 3.2, 15.25], [0.38, 0.57, 16.47], [4.91, 2.26, 16.67], [2.48, 0.44, 16.68], [3.18, 2.37, 16.86], [0.69, 2.89, 18.09], [4.97, 4.82, 18.27], [2.42, 3.0, 18.28], [2.87, 4.69, 18.48], [2.87, 2.06, 19.7], [2.42, 0.37, 19.89], [4.97, 2.19, 19.92], [0.69, 0.26, 20.08], [3.18, 5.0, 21.32], [2.48, 3.07, 21.47], [4.91, 4.9, 21.51], [0.39, 3.22, 21.73], [0.39, 0.59, 22.91], [4.9, 2.26, 23.13], [2.48, 0.42, 23.16], [3.16, 2.35, 23.26], [0.66, 2.9, 24.6], [4.94, 4.85, 24.63], [2.42, 3.0, 24.67], [2.9, 4.61, 24.94], [3.54, 1.55, 43.59], [1.08, 4.04, 43.4], [2.38, 0.22, 42.66], [4.78, 2.78, 42.49], [0.88, 1.19, 41.81], [3.47, 4.16, 41.56], [3.46, 1.51, 41.0], [0.86, 3.72, 40.67], [4.74, 0.18, 40.07], [2.38, 2.78, 39.76], [1.38, 0.98, 39.18], [3.73, 4.12, 38.77], [3.74, 1.49, 38.43], [1.41, 3.55, 37.98], [2.4, 0.18, 37.44], [4.71, 2.81, 37.1], [0.73, 0.92, 36.57], [3.36, 4.13, 36.05], [3.36, 1.5, 35.86], [0.72, 3.55, 35.34], [4.71, 0.18, 34.81], [2.4, 2.81, 34.47], [1.41, 0.92, 33.93], [3.75, 4.13, 33.42], [3.75, 1.5, 33.22], [1.41, 3.55, 32.71], [2.4, 0.18, 32.17], [4.71, 2.81, 31.83], [0.73, 0.92, 31.3], [3.36, 4.13, 30.79], [3.33, 1.49, 30.63], [0.75, 3.59, 30.1], [4.69, 0.15, 29.56], [2.41, 2.82, 29.2], [1.19, 1.21, 28.52], [3.75, 4.04, 28.12], [3.66, 1.34, 28.14], [1.37, 3.67, 27.49], [2.43, 0.1, 26.87], [4.94, 2.35, 26.83], [0.53, 0.57, 26.16], [2.99, 2.05, 25.91]], "largest_force_eV_per_A": 0.078}, "notes_on_the_results": {"warnings": ["ZrO₂'s bare levels, and so the dipole, are those of its partly filled plane, and may be far from a real surface's. So may the line-up, where the crystals hardly bond.", "The joined cell has rearranged, moving an atom of O in ZrO₂ by 2.1 Å, and another search could end elsewhere."]}, "run_times": ["structure search with the learned potential PET-MAD and D3 (90 atoms): 306 s on 16 vCPUs (AMD EPYC).", "r²SCAN+rVV10 potentials and edges of a bulk crystal in our DFT code, 2 runs (12 to 16 atoms): 6 to 8 s each on 16 vCPUs (AMD EPYC, Intel Xeon).", "HSE06 band edges of a bulk crystal in our DFT code, 2 runs (12 to 16 atoms): 8 to 16 s each on 16 vCPUs (AMD EPYC).", "r²SCAN+rVV10 relaxation of a slab in our DFT code, 5 runs (42 to 90 atoms): 48 to 365 s each on 16 vCPUs (AMD EPYC, Intel Xeon).", "r²SCAN+rVV10 single point of a slab in our DFT code, 5 runs (42 to 90 atoms): 31 to 75 s each on 16 vCPUs (AMD EPYC, Intel Xeon)."]}